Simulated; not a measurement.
{"material": "Cmc2₁ WP₂(111) on Pnma Sb₂S₃(100)", "family": "metals on semiconductors and insulators", "design": {"substrate": "Sb2S3", "film": "WP2", "fit": 1}, "method": "One abrupt interface between two stoichiometric slabs in vacuum, at 0 K, with the film strained to the substrate. Indices are on the axes of each space group's standard setting. Each crystal was relaxed beforehand in r²SCAN+rVV10 in VASP. The learned potential PET-MAD ranked its faces and endings, and with D3 chose the arrangement, and but for magnetic metals and some other magnets set the film's thinning and inner displacements and each slab's far face, which DFT holds as they are. r²SCAN+rVV10 in our DFT code (PAW, 480 eV, dipole correction) relaxed up to 6 Å on each side of the interface, and the same atoms of each slab alone, for up to three pairs of endings. The values are those of the pair with the highest work of separation less the cost of its two cuts, which is the potential's less what the bare slabs gain in DFT. Band edges are those of the unstrained bulk crystals in HSE06, plus any spin–orbit shift from r²SCAN in VASP, lined up by the atoms' potentials in each slab's middle, and followed to the interface along any field there.", "check_against_measurements": {"summary": "The barriers were compared with published measurements on 249 pairs, whatever face was measured and with a pair's two barriers related by its measured gap, and were 0.45 eV off for electrons and 0.53 for holes (root mean square), with the largest misses on wide gaps. Their differences between two substrates under one metal beat predicting none, though for electrons only narrowly without the gaps of over 5 eV, but those between two metals on one substrate didn't: they were 0.44 eV off against 0.38, though 70% of those measured at 0.2 eV or more had the right sign. The works were compared with those of 62 pairs, mostly from liquid drops on ceramics or glass and then raised by 28% (the median by which the solid metals' calculated surface energies exceed their liquids' measured surface tensions), and were 0.76 J/m² too high on average, most of all on nitrides, SiC and diamond, and their differences were worse than predicting none (1.04 against 0.54 J/m²). The dipole is unchecked. Where two metals' barriers were calculated to differ by 0.65 eV or more, the measured difference was typically a third of that, so a ranking of metals is the calculation's, and may not hold in real contacts. The 25 electron barriers that were calculated at 0.6 eV or less, with 1.5 eV or more for holes, were 0.5 eV too low on average. About a fifth of the library was added after this comparison: most of its magnets, ordered alloys and semimetals, every crystal of over 24 atoms, and those with Pr, Nd or a noble gas. Eleven electron barriers with those metals, seven of them Cr's, were then 0.77 eV off, or 0.43 without Cr on BN, which was 2.2 eV too low. Three more were stopped unfinished.", "properties": {"electron barrier": {"bar": "missed, with an error in a change of substrate of 0.63 eV, against a bar of 0.40 and 1.31 for predicting no change", "least_change_taken_as_resolved": "0.65 eV"}, "hole barrier": {"bar": "missed, with an error in a change of substrate of 0.80 eV, against a bar of 0.40 and 1.71 for predicting no change", "least_change_taken_as_resolved": "0.8 eV"}}, "failed": {"a barrier's change between two metals on one substrate": "an error of 0.44 eV, against a bar of 0.40 and 0.38 for predicting no change", "work of separation": "an error in a change of 1.04 J/m², against a bar of 0.45 and 0.54 for predicting no change"}}, "known_limit": "Against measurements of liquid metals on crystals with a gap, this method's works of separation did worse than predicting no change. They are those of ideal, clean faces, and can be many times the measured ones, above all on diamond, SiC and nitrides.", "warnings": ["Nothing tests how far the two crystals would react in time, or whether this interface could be grown. Other faces, endings or oxygen contents can give very different values."], "caution": "Some of these results are doubtful; see the notes after them.", "substrate": {"formula": "Sb2S3", "space_group": "Pnma", "lattice_lengths_A": [11.443, 3.839, 11.22], "face": "(100)", "cells_in_the_ending": 1, "outer_planes_before_relaxing": "S, SbS at 0.8 Å, SbS at 1.9 Å, SbS at 2.8 Å", "on_the_relaxed_bare_face": "each element's outermost atom lies at a depth of 0.0 Å for S and 0.7 Å for Sb", "hse06_gap_eV": 1.78, "r2scan_rvv10_gap_without_spin_orbit_coupling_eV": 1.47, "spin_orbit_coupling_included": true, "bare_ionisation_energy_eV": 5.79, "bare_electron_affinity_eV": 4.0}, "film": {"formula": "WP2", "space_group": "Cmc2_1", "lattice_lengths_A": [3.172, 11.144, 4.972], "face": "(111)", "cells_in_the_ending": 1, "outer_planes_before_relaxing": "P, W at 0.4 Å, WP₂ at 1.1 Å, P at 1.4 Å", "on_the_relaxed_bare_face": "each element's outermost atom lies at a depth of 0.0 Å for P and 0.8 Å for W", "note": "The lattice lengths are the unstrained crystal's, and the bare levels the strained film's.", "bare_work_function_eV": 4.61}, "fit": "4 cells of WP₂(111) on 3 of Sb₂S₃(100), with [10-1] along [010], in 129.2 Å² and 240 atoms; the film is strained by −1.1% and −3.3% in the plane and +1.2% along its normal", "values": {"electron_barrier_eV": 0.89, "hole_barrier_eV": 0.9, "work_of_separation_J_per_m2": 0.94, "shortest_distance_across_A": 2.17, "interface_dipole_eV": -0.27}, "standard_errors": {}, "definitions": {"electron_barrier_eV": "The substrate's conduction edge less the Fermi level.", "hole_barrier_eV": "The Fermi level less the substrate's valence edge.", "work_of_separation_J_per_m2": "The energy to part the interface into two relaxed slabs, with the film still strained.", "shortest_distance_across_A": "The shortest distance between an atom of the substrate and one of the film.", "interface_dipole_eV": "How far joining raises the film's levels against the substrate's, from where a common vacuum level puts them."}, "search": ["the learned potential PET-MAD, with D3's dispersion, relaxed 32 placings, and has a work of separation of 0.98 J/m² for this one", "Sb₂S₃ ends, before relaxing and in one cell of its face, in S, SbS at 0.8 Å, SbS at 1.9 Å, SbS at 2.8 Å", "WP₂ ends, before relaxing and in one cell of its face, in P, W at 0.4 Å, WP₂ at 1.1 Å, P at 1.4 Å"], "other_endings": [], "bonding": "shortest distance across 2.17 Å (P–S, the film's atom first); contacts within 1.17 times their covalent radii and 0.7 Å of both atoms' shortest: P–S 0.8 per nm² at 2.17 Å, P–Sb 2.3 per nm² at 2.50–2.82 Å, W–S 4.6 per nm² at 2.50–2.61 Å, W–Sb 2.3 per nm² at 2.76–2.96 Å", "structure": {"cell_A": [[-11.517, 0.0, 0.0], [-3.839, -11.22, 0.0], [0.0, 0.0, 50.4]], "symbols": "S Sb S S Sb Sb S S Sb S S Sb S S Sb Sb S S Sb S S Sb S S Sb Sb S S Sb S S Sb S S Sb Sb S S Sb S S Sb S S Sb Sb S S Sb S S Sb S S Sb Sb S S Sb S S Sb S S Sb Sb S S Sb S S Sb S S Sb Sb S S Sb S S Sb S S Sb Sb S S Sb S S Sb S S Sb Sb S S Sb S S Sb S S Sb Sb S S Sb S S Sb S S Sb Sb S S Sb S P W P P W P P W P P W P P W P P W P P W P P W P P W P P W P P W P P W P P W P P W P P W P P W P P W P P W P P W P P W P P W P P W P P W P P W P P W P P W P P W P P W P P W P P W P P W P P W P P W P P W P P W P P W P P W P P W P P W P P W P", "substrate_atoms": 120, "positions_from_the_learned_potential_A": [[-10.57, -9.14, 7.53], [-8.65, -10.79, 8.22], [-8.65, -6.27, 8.27], [-10.56, -1.45, 9.35], [-10.56, -7.39, 9.46], [-8.64, -3.62, 10.21], [-8.64, -9.91, 10.49], [-10.56, -4.97, 11.24], [-10.57, -0.42, 11.58], [-8.64, -2.2, 12.26], [-10.56, -7.75, 13.26], [-8.64, -6.0, 13.91], [-8.64, -10.54, 14.19], [-10.56, -4.24, 15.03], [-10.56, -9.27, 15.28], [-8.64, -1.95, 15.94], [-8.64, -6.98, 16.18], [-10.56, -0.68, 17.03], [-10.56, -5.22, 17.3], [-8.64, -3.47, 17.95], [-10.56, -9.08, 18.98], [-8.64, -10.83, 19.64], [-8.64, -6.29, 19.91], [-10.56, -1.37, 20.76], [-10.56, -7.56, 21.0], [-8.64, -3.66, 21.66], [-8.64, -9.85, 21.9], [-10.56, -4.93, 22.75], [-10.56, -0.39, 23.02], [-8.64, -2.14, 23.67], [-10.56, -7.76, 24.66], [-8.3, -5.62, 25.35], [-8.56, -10.5, 25.59], [-10.62, -4.28, 26.37], [-10.51, -9.19, 26.7], [-8.42, -1.14, 28.56], [-8.64, -6.9, 27.54], [-14.08, -10.84, 29.83], [-10.52, -5.73, 29.1], [-8.51, -4.21, 29.77], [-6.73, -9.14, 7.53], [-4.81, -10.79, 8.22], [-4.81, -6.27, 8.27], [-6.72, -1.45, 9.35], [-6.73, -7.39, 9.46], [-4.8, -3.62, 10.21], [-4.8, -9.91, 10.49], [-6.72, -4.97, 11.24], [-6.73, -0.42, 11.58], [-4.8, -2.2, 12.26], [-6.72, -7.75, 13.26], [-4.8, -6.0, 13.91], [-4.8, -10.54, 14.19], [-6.72, -4.24, 15.03], [-6.72, -9.27, 15.28], [-4.8, -1.95, 15.94], [-4.8, -6.98, 16.18], [-6.72, -0.68, 17.03], [-6.72, -5.22, 17.3], [-4.8, -3.47, 17.95], [-6.72, -9.08, 18.98], [-4.8, -10.83, 19.64], [-4.8, -6.29, 19.91], [-6.72, -1.37, 20.76], [-6.72, -7.56, 21.0], [-4.8, -3.66, 21.66], [-4.8, -9.85, 21.9], [-6.72, -4.93, 22.75], [-6.72, -0.39, 23.02], [-4.8, -2.14, 23.67], [-6.66, -7.67, 24.7], [-4.62, -6.27, 25.32], [-4.92, -10.62, 25.74], [-6.58, -4.32, 26.52], [-6.68, -9.27, 26.73], [-4.51, -1.9, 27.43], [-4.63, -7.33, 27.54], [-6.2, -0.21, 29.17], [-6.74, -5.72, 28.82], [-5.25, -3.15, 29.52], [-14.4, -9.14, 7.53], [-12.48, -10.79, 8.22], [-12.48, -6.27, 8.27], [-2.88, -1.45, 9.35], [-2.89, -7.39, 9.46], [-12.48, -3.62, 10.21], [-12.48, -9.91, 10.49], [-2.88, -4.97, 11.24], [-2.89, -0.42, 11.58], [-0.97, -2.2, 12.26], [-2.88, -7.75, 13.26], [-12.48, -6.0, 13.91], [-12.48, -10.54, 14.19], [-2.88, -4.24, 15.03], [-14.4, -9.27, 15.28], [-0.96, -1.95, 15.94], [-12.48, -6.98, 16.18], [-2.88, -0.68, 17.03], [-2.88, -5.22, 17.3], [-12.48, -3.47, 17.95], [-14.4, -9.08, 18.98], [-12.48, -10.83, 19.64], [-12.48, -6.29, 19.91], [-2.88, -1.37, 20.76], [-2.88, -7.56, 21.0], [-12.48, -3.66, 21.66], [-12.48, -9.85, 21.9], [-2.88, -4.93, 22.75], [-2.88, -0.39, 23.02], [-0.96, -2.14, 23.67], [-2.86, -8.04, 24.58], [-12.25, -6.06, 25.41], [-12.28, -10.81, 26.04], [-2.68, -3.6, 26.7], [-14.42, -9.2, 26.74], [-12.1, -2.36, 27.08], [-12.48, -7.22, 27.58], [-2.69, -0.74, 28.74], [-3.37, -5.12, 29.6], [-11.49, -2.92, 29.44], [-4.67, -6.76, 42.87], [-14.16, -8.03, 42.42], [-2.72, -0.25, 42.68], [-5.97, -8.46, 42.51], [-4.59, -10.37, 41.77], [-13.71, -10.23, 41.6], [-2.96, -7.34, 40.25], [-6.65, -8.7, 40.04], [-5.89, -6.39, 40.04], [-4.24, -8.97, 39.76], [-14.4, -10.93, 39.2], [-6.24, -10.8, 38.84], [-7.04, -7.97, 37.67], [-4.96, -9.28, 37.41], [-4.19, -6.97, 37.41], [-14.07, -9.6, 37.15], [-7.9, -5.94, 36.58], [-0.71, -0.17, 36.2], [-5.32, -8.57, 35.05], [-14.78, -9.9, 34.77], [-13.98, -7.6, 34.8], [-6.6, -10.19, 34.54], [-6.22, -6.53, 33.98], [-3.8, -6.4, 33.66], [-3.66, -9.19, 32.35], [-7.31, -10.49, 32.28], [-6.55, -8.18, 31.94], [-4.98, -10.82, 31.85], [-4.47, -7.03, 31.54], [-7.99, -6.98, 30.87], [-10.43, -6.76, 42.87], [-8.4, -8.03, 42.42], [-8.48, -0.25, 42.68], [-11.73, -8.46, 42.51], [-10.35, -10.37, 41.77], [-7.96, -10.23, 41.6], [-8.71, -7.34, 40.25], [-12.41, -8.7, 40.04], [-11.65, -6.39, 40.04], [-10.0, -8.97, 39.76], [-8.64, -10.93, 39.2], [-12.0, -10.8, 38.84], [-12.79, -7.97, 37.67], [-10.72, -9.28, 37.41], [-9.95, -6.97, 37.41], [-8.31, -9.6, 37.15], [-2.14, -5.94, 36.58], [-6.46, -0.17, 36.22], [-11.07, -8.58, 35.02], [-9.02, -9.91, 34.77], [-8.23, -7.61, 34.8], [-12.37, -10.17, 34.53], [-11.97, -6.54, 33.95], [-9.55, -6.4, 33.63], [-9.37, -9.23, 32.26], [-13.1, -10.53, 32.17], [-12.29, -8.22, 31.9], [-10.74, -10.84, 31.95], [-10.24, -7.12, 31.52], [-13.74, -6.94, 30.93], [-5.63, -1.15, 42.87], [-3.6, -2.42, 42.42], [-7.52, -5.86, 42.68], [-6.93, -2.85, 42.51], [-5.55, -4.76, 41.77], [-3.16, -4.62, 41.6], [-3.92, -1.73, 40.25], [-7.61, -3.09, 40.04], [-6.85, -0.78, 40.04], [-5.2, -3.36, 39.76], [-3.84, -5.32, 39.2], [-7.2, -5.19, 38.84], [-7.99, -2.36, 37.67], [-5.92, -3.67, 37.41], [-5.15, -1.36, 37.41], [-3.51, -3.99, 37.15], [-8.86, -0.33, 36.58], [-5.51, -5.79, 36.21], [-6.29, -2.97, 35.06], [-4.22, -4.28, 34.8], [-3.44, -1.98, 34.8], [-7.57, -4.58, 34.54], [-7.18, -0.93, 34.01], [-4.78, -0.82, 33.6], [-4.61, -3.56, 32.43], [-8.28, -4.89, 32.18], [-7.48, -2.59, 32.18], [-5.93, -5.19, 31.93], [-5.47, -1.49, 31.34], [-8.81, -1.41, 31.05], [-11.39, -1.15, 42.87], [-9.36, -2.42, 42.42], [-13.28, -5.86, 42.68], [-1.17, -2.85, 42.51], [-11.31, -4.76, 41.77], [-8.92, -4.62, 41.6], [-9.67, -1.73, 40.25], [-1.85, -3.09, 40.04], [-1.09, -0.78, 40.04], [-10.96, -3.36, 39.76], [-9.6, -5.32, 39.2], [-12.95, -5.19, 38.84], [-2.24, -2.36, 37.67], [-11.68, -3.67, 37.41], [-10.91, -1.36, 37.41], [-9.27, -3.99, 37.15], [-3.1, -0.33, 36.58], [-11.26, -5.79, 36.2], [-12.04, -2.95, 35.05], [-9.98, -4.28, 34.77], [-9.22, -1.98, 34.8], [-1.79, -4.57, 34.55], [-1.41, -0.93, 33.93], [-10.54, -0.8, 33.6], [-10.41, -3.6, 32.4], [-2.53, -4.86, 32.25], [-1.82, -2.48, 31.94], [-11.73, -5.22, 31.86], [-11.2, -1.47, 31.32], [-3.19, -1.12, 30.78]], "relaxed_positions_A": [[-10.57, -9.14, 7.53], [-8.65, -10.79, 8.22], [-8.65, -6.27, 8.27], [-10.56, -1.45, 9.35], [-10.56, -7.39, 9.46], [-8.64, -3.62, 10.21], [-8.64, -9.91, 10.49], [-10.56, -4.97, 11.24], [-10.57, -0.42, 11.58], [-8.64, -2.2, 12.26], [-10.56, -7.75, 13.26], [-8.64, -6.0, 13.91], [-8.64, -10.54, 14.19], [-10.56, -4.24, 15.03], [-10.56, -9.27, 15.28], [-8.64, -1.95, 15.94], [-8.64, -6.98, 16.18], [-10.56, -0.68, 17.03], [-10.56, -5.22, 17.3], [-8.64, -3.47, 17.95], [-10.56, -9.08, 18.98], [-8.64, -10.83, 19.64], [-8.64, -6.29, 19.91], [-10.56, -1.37, 20.76], [-10.56, -7.56, 21.0], [-8.64, -3.66, 21.66], [-8.64, -9.85, 21.9], [-10.56, -4.93, 22.75], [-10.56, -0.39, 23.02], [-8.64, -2.14, 23.67], [-10.54, -7.74, 24.67], [-8.33, -5.7, 25.3], [-8.63, -10.51, 25.59], [-10.62, -4.32, 26.39], [-10.52, -9.18, 26.71], [-8.41, -1.12, 28.61], [-8.61, -6.92, 27.5], [-14.08, -10.79, 29.84], [-10.51, -5.53, 29.1], [-8.49, -4.17, 29.74], [-6.73, -9.14, 7.53], [-4.81, -10.79, 8.22], [-4.81, -6.27, 8.27], [-6.72, -1.45, 9.35], [-6.73, -7.39, 9.46], [-4.8, -3.62, 10.21], [-4.8, -9.91, 10.49], [-6.72, -4.97, 11.24], [-6.73, -0.42, 11.58], [-4.8, -2.2, 12.26], [-6.72, -7.75, 13.26], [-4.8, -6.0, 13.91], [-4.8, -10.54, 14.19], [-6.72, -4.24, 15.03], [-6.72, -9.27, 15.28], [-4.8, -1.95, 15.94], [-4.8, -6.98, 16.18], [-6.72, -0.68, 17.03], [-6.72, -5.22, 17.3], [-4.8, -3.47, 17.95], [-6.72, -9.08, 18.98], [-4.8, -10.83, 19.64], [-4.8, -6.29, 19.91], [-6.72, -1.37, 20.76], [-6.72, -7.56, 21.0], [-4.8, -3.66, 21.66], [-4.8, -9.85, 21.9], [-6.72, -4.93, 22.75], [-6.72, -0.39, 23.02], [-4.8, -2.14, 23.67], [-6.68, -7.71, 24.64], [-4.63, -6.33, 25.27], [-4.95, -10.66, 25.71], [-6.62, -4.31, 26.51], [-6.69, -9.29, 26.69], [-4.45, -1.87, 27.43], [-4.69, -7.31, 27.5], [-6.15, -0.21, 29.2], [-6.74, -5.67, 28.69], [-5.23, -3.18, 29.51], [-14.4, -9.14, 7.53], [-12.48, -10.79, 8.22], [-12.48, -6.27, 8.27], [-2.88, -1.45, 9.35], [-2.89, -7.39, 9.46], [-12.48, -3.62, 10.21], [-12.48, -9.91, 10.49], [-2.88, -4.97, 11.24], [-2.89, -0.42, 11.58], [-0.97, -2.2, 12.26], [-2.88, -7.75, 13.26], [-12.48, -6.0, 13.91], [-12.48, -10.54, 14.19], [-2.88, -4.24, 15.03], [-14.4, -9.27, 15.28], [-0.96, -1.95, 15.94], [-12.48, -6.98, 16.18], [-2.88, -0.68, 17.03], [-2.88, -5.22, 17.3], [-12.48, -3.47, 17.95], [-14.4, -9.08, 18.98], [-12.48, -10.83, 19.64], [-12.48, -6.29, 19.91], [-2.88, -1.37, 20.76], [-2.88, -7.56, 21.0], [-12.48, -3.66, 21.66], [-12.48, -9.85, 21.9], [-2.88, -4.93, 22.75], [-2.88, -0.39, 23.02], [-0.96, -2.14, 23.67], [-2.88, -8.06, 24.57], [-12.27, -6.07, 25.4], [-12.31, -10.74, 26.0], [-2.65, -3.55, 26.66], [-14.36, -9.2, 26.76], [-12.08, -2.36, 27.12], [-12.59, -7.22, 27.55], [-2.6, -0.73, 28.74], [-3.35, -5.04, 29.64], [-11.59, -3.03, 29.48], [-4.68, -6.74, 42.92], [-14.16, -8.01, 42.47], [-2.72, -0.23, 42.73], [-5.97, -8.44, 42.56], [-4.6, -10.35, 41.82], [-13.72, -10.21, 41.65], [-2.96, -7.32, 40.3], [-6.65, -8.68, 40.09], [-5.89, -6.37, 40.09], [-4.24, -8.95, 39.82], [-14.4, -10.91, 39.25], [-6.24, -10.78, 38.89], [-7.04, -7.95, 37.72], [-4.96, -9.26, 37.46], [-4.19, -6.95, 37.46], [-14.07, -9.58, 37.2], [-7.9, -5.92, 36.63], [-0.71, -0.17, 36.24], [-5.33, -8.57, 35.08], [-14.78, -9.89, 34.82], [-13.98, -7.59, 34.83], [-6.6, -10.18, 34.55], [-6.22, -6.51, 33.99], [-3.8, -6.4, 33.67], [-3.66, -9.2, 32.38], [-7.31, -10.54, 32.26], [-6.53, -8.21, 31.97], [-4.97, -10.83, 31.85], [-4.42, -7.04, 31.54], [-7.97, -6.97, 30.87], [-10.43, -6.74, 42.92], [-8.4, -8.01, 42.47], [-8.48, -0.23, 42.73], [-11.73, -8.44, 42.56], [-10.36, -10.35, 41.82], [-7.96, -10.21, 41.65], [-8.72, -7.32, 40.3], [-12.41, -8.68, 40.09], [-11.65, -6.37, 40.09], [-10.0, -8.95, 39.82], [-8.64, -10.91, 39.25], [-12.0, -10.78, 38.89], [-12.8, -7.95, 37.72], [-10.72, -9.26, 37.46], [-9.95, -6.95, 37.46], [-8.32, -9.58, 37.2], [-2.15, -5.92, 36.63], [-6.47, -0.17, 36.26], [-11.09, -8.58, 35.06], [-9.02, -9.9, 34.84], [-8.24, -7.59, 34.84], [-12.37, -10.18, 34.55], [-11.97, -6.51, 33.98], [-9.54, -6.41, 33.65], [-9.38, -9.21, 32.33], [-13.08, -10.56, 32.19], [-12.25, -8.24, 31.96], [-10.72, -10.82, 31.96], [-10.19, -7.1, 31.54], [-13.71, -7.0, 30.99], [-5.64, -1.13, 42.92], [-3.6, -2.4, 42.47], [-7.52, -5.84, 42.73], [-6.93, -2.83, 42.56], [-5.56, -4.74, 41.82], [-3.16, -4.6, 41.65], [-3.92, -1.71, 40.3], [-7.61, -3.07, 40.09], [-6.85, -0.76, 40.09], [-5.2, -3.34, 39.82], [-3.84, -5.3, 39.25], [-7.2, -5.17, 38.89], [-8.0, -2.34, 37.72], [-5.92, -3.65, 37.46], [-5.15, -1.34, 37.46], [-3.52, -3.97, 37.2], [-8.86, -0.31, 36.63], [-5.51, -5.79, 36.25], [-6.3, -2.97, 35.1], [-4.22, -4.27, 34.85], [-3.44, -1.97, 34.84], [-7.57, -4.57, 34.56], [-7.16, -0.92, 34.01], [-4.76, -0.79, 33.65], [-4.59, -3.57, 32.47], [-8.25, -4.9, 32.21], [-7.44, -2.6, 32.17], [-5.9, -5.19, 31.89], [-5.42, -1.47, 31.38], [-8.8, -1.44, 31.05], [-11.39, -1.13, 42.92], [-9.36, -2.4, 42.47], [-13.28, -5.84, 42.73], [-1.18, -2.83, 42.56], [-11.32, -4.74, 41.82], [-8.92, -4.6, 41.65], [-9.68, -1.71, 40.3], [-1.86, -3.07, 40.09], [-1.09, -0.76, 40.09], [-10.96, -3.34, 39.82], [-9.6, -5.3, 39.25], [-12.96, -5.17, 38.89], [-2.24, -2.34, 37.72], [-11.68, -3.65, 37.46], [-10.91, -1.34, 37.46], [-9.28, -3.97, 37.2], [-3.11, -0.31, 36.63], [-11.27, -5.79, 36.25], [-12.05, -2.95, 35.08], [-9.98, -4.27, 34.83], [-9.22, -1.96, 34.83], [-1.8, -4.56, 34.57], [-1.41, -0.92, 33.96], [-10.54, -0.8, 33.62], [-10.38, -3.59, 32.44], [-2.49, -4.89, 32.26], [-1.8, -2.5, 31.99], [-11.68, -5.2, 31.87], [-11.17, -1.46, 31.38], [-3.16, -1.19, 30.79]], "largest_force_eV_per_A": 0.065}, "notes_on_the_results": {"warnings": ["The joined cell has rearranged, moving an atom of S in Sb₂S₃ by 1.8 Å, and another search could end elsewhere.", "The crystals have begun to react or mix, and the values include that. These atoms have lost at least half of their shortest bonds to their own crystal, and are bonded to the other: 1 S of Sb₂S₃ (from Sb to W) and 1 Sb of Sb₂S₃ (from S to P)."]}, "run_times": ["structure search with the learned potential PET-MAD and D3 (240 atoms): 844 s on 16 vCPUs (AMD EPYC).", "r²SCAN+rVV10 potentials and edges of a bulk crystal in our DFT code (20 atoms): 6 s on 16 vCPUs (AMD EPYC).", "HSE06 band edges of a bulk crystal in our DFT code (20 atoms): 18 s on 16 vCPUs (AMD EPYC).", "r²SCAN+rVV10 relaxation of a slab in our DFT code, 3 runs (120 to 240 atoms): 155 to 2,461 s each on 16 vCPUs (Intel Xeon).", "r²SCAN+rVV10 single point of a slab in our DFT code (240 atoms): 602 s on 60 vCPUs (Intel Xeon).", "r²SCAN+rVV10 single point of a slab in our DFT code, 2 runs (120 atoms): 270 to 329 s each on 16 vCPUs (Intel Xeon)."]}